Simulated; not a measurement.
{"property": "nucleation of a metal on a surface: a small cluster, flat against heaped", "metal": "Sn", "atoms": 3, "substrate": "Pt(111)", "series": ["Sn clusters on Pt(111), by the number of atoms", "Clusters of 3 atoms on Pt(111), by the metal", "Clusters of 3 Sn atoms, by the substrate"], "slab": "The slab was cut from the bulk crystal, and its lowest 32 atoms are held. Its cell has 64 atoms.", "method": "Plane-wave PAW DFT, with a dipole correction, a 3×3 k-mesh and 0.15 eV of Gaussian smearing, from which the energies are extrapolated to none. r²SCAN+rVV10 (cutoff 570 eV) chose the structures. RPBE (420 eV) and PBEsol (420 eV) relaxed those again wherever they give a value, with no wider search. Each of these has its own lattice constant. In the DFT code each final energy had a search for lower electronic states with collinear spins, which doesn't try every magnetic order. There is no spin–orbit, zero-point or thermal term, and no vibrations were calculated. The free atom is in each method's lowest state, which needn't be the real atom's.", "search": "The learned potentials PET-MAD-S v1.6.0 and PET-OMat-S v1.0.0 (with D3) relaxed 200 random, grown and altered starts, and any that split or came within 4.3 Å of its periodic image was dropped. r²SCAN+rVV10 at 450 eV on a 2×2 k-mesh shifted off Γ began to relax 7 of their low structures, and went on with 5, of which 2 had the full settings. A potential also chose some of the relaxations' steps, but every structure here ends on DFT's own forces (at most 0.06 eV/Å, or 0.08 in the other relaxed methods).", "definitions": "A cluster is heaped if an atom sits on top of others, or stands over 1.2 Å above one and clearly further from the slab, so an upright one counts. Any other is called flat, and can be tilted, puckered or even three-dimensional. Either may be a saddle. One under which a bond of the slab has parted counts apart, as reacted. Reactions, alloying and defects weren't searched for. But for their difference, the energies are of the lower of flat and heaped, and a positive binding is a gain.", "known_errors": "This method missed our own marks against measurements. In r²SCAN+rVV10, dimers' binding on metals had a median error of 47% (0.09 eV; always guessing the measured median gives 34%), too strong in 6 of 14, with the right sign in 10 of 11 changes over 0.1 eV. Lone atoms' binding, nearly all on metals, had a median error of 26% (0.53 eV; always guessing the measured median gives 15%), too strong in 21 of 26, with the right sign in 48 of 62 changes over 0.1 eV. Whether the flat cluster of six is the lower gave the observed wetting in 50 of 59 pairs, and wrongly said 'wets' in 9 and 'does not wet' in 0, while guessing that metals alone are wetted gets 50. No nitride, silica or passivated face was among these. A search of twice the effort from another seed, on 25 random pairs of this sort, ended over 0.1 eV lower for 8 of 129 structures and as much higher for 1 (by at most 1.2 eV, or 11% of that one's binding against free atoms). It found 6 forms that the first hadn't, and missed 3. With a denser mesh (and a metal one layer thicker) or a wider sheet, the binding per atom of 12 clusters of four against free atoms moved by at most 0.09 eV (2%). Heaped less flat moved by at most 0.11 eV (10% of its mean size), but for one case whose new search missed the lowest heap, by 2.0 eV.", "doubts": ["Some of these results are doubtful; see the notes after them."], "energies_eV": {"heaped less flat, for the whole cluster (positive if flat is lower)": {"r²SCAN+rVV10": 2.87, "RPBE": 2.46, "PBEsol": 2.73}, "binding per atom, against lone adatoms": {"r²SCAN+rVV10": -0.19, "RPBE": -0.19, "PBEsol": -0.18}, "binding of the last atom, against a lone adatom": {"r²SCAN+rVV10": -0.33, "RPBE": -0.34, "PBEsol": -0.31}, "binding per atom, against free atoms": {"r²SCAN+rVV10": 5.25, "RPBE": 4.32, "PBEsol": 5.23}}, "agreement_on_the_sign": {"heaped less flat, for the whole cluster (positive if flat is lower)": "all 3 methods agree", "binding per atom, against lone adatoms": "all 3 methods agree"}, "structures_in_r²SCAN+rVV10": {"surface_cell_ang": [[11.1, 0.0], [5.55, 9.62]], "flat": {"shape": "planar", "raised_atoms": 0, "distances_between_neighbours_ang": [3.59, 3.6], "each_atom's_nearest_in_the_slab_ang": ["Pt 2.60, Pt 2.69, Pt 2.69", "Pt 2.61, Pt 2.61, Pt 2.74", "Pt 2.61, Pt 2.61, Pt 2.74"], "heights_over_the_clean_slab's_highest_atom_but_H_ang": [2.21, 2.16, 2.16], "largest_move_of_a_slab_atom_but_H_ang": 0.16, "bader_charge_e": 2.25, "atoms'_Hirshfeld_moments_muB": [0.0, 0.0, 0.0], "moment_of_the_cell_muB": 0.0, "work_function_eV": 4.77, "binding_within_the_cluster_lifted_off_and_frozen_eV": 2.52, "binding_of_that_frozen_cluster_to_the_slab_eV": 13.24, "distance_to_its_periodic_image_ang": 5.1, "atoms_from_its_middle_ang": ["Sn 0.00 1.31 0.03", "Sn 3.01 -0.66 -0.02", "Sn -3.01 -0.66 -0.02"], "nearest_slab_atoms_ang": ["Pt 0.00 2.77 -2.11", "Pt 2.77 -2.18 -2.12", "Pt -2.77 -2.18 -2.12", "Pt 4.20 0.35 -2.12", "Pt -4.20 0.34 -2.12", "Pt -1.40 0.30 -2.02", "Pt 1.40 0.30 -2.02"]}, "heaped": {"shape": "planar", "raised_atoms": 1, "distances_between_neighbours_ang": [2.89, 2.89, 3.45], "each_atom's_nearest_in_the_slab_ang": ["Pt 4.36", "Pt 2.59, Pt 2.59, Pt 2.67", "Pt 2.59, Pt 2.59, Pt 2.68"], "heights_over_the_clean_slab's_highest_atom_but_H_ang": [4.4, 2.1, 2.09], "largest_move_of_a_slab_atom_but_H_ang": 0.12, "bader_charge_e": 1.52, "atoms'_Hirshfeld_moments_muB": [0.6, 0.1, 0.1], "moment_of_the_cell_muB": 2.4, "work_function_eV": 4.56, "binding_within_the_cluster_lifted_off_and_frozen_eV": 5.25, "binding_of_that_frozen_cluster_to_the_slab_eV": 7.65, "distance_to_its_periodic_image_ang": 8.3, "atoms_from_its_middle_ang": ["Sn -0.09 0.15 1.54", "Sn 1.54 0.79 -0.77", "Sn -1.45 -0.94 -0.77"], "nearest_slab_atoms_ang": ["Pt -1.33 -2.56 -2.79", "Pt 2.91 -0.11 -2.77", "Pt -2.79 -0.02 -2.79", "Pt 1.45 2.41 -2.78", "Pt 0.05 -0.07 -2.82"]}}, "lone_adatom": {"binding_against_the_free_atom_eV": {"r²SCAN+rVV10": 5.44, "RPBE": 4.51, "PBEsol": 5.41}, "in_r²SCAN+rVV10": {"each_atom's_nearest_in_the_slab_ang": ["Pt 2.64, Pt 2.64, Pt 2.64"], "heights_over_the_clean_slab's_highest_atom_but_H_ang": [2.13], "largest_move_of_a_slab_atom_but_H_ang": 0.1, "bader_charge_e": 0.83, "atoms'_Hirshfeld_moments_muB": [0.0], "moment_of_the_cell_muB": 0.0, "work_function_eV": 5.31}}, "free_atom's_unpaired_electrons": {"r²SCAN+rVV10": 2.0, "RPBE": 2.0, "PBEsol": 2.0}, "clean_slab_in_r²SCAN+rVV10": {"work_function_eV": 5.83}, "other_runs": "Those of the lone adatom, the clean slab and the other references are in this pair's record of two atoms, and each smaller cluster's in its own.", "notes_on_the_results": {"doubts": ["The program questioned the state or energy of the lone adatom in r²SCAN+rVV10 (unconfirmed_nonmagnetic_state), the flat cluster of 2 in r²SCAN+rVV10 (unconfirmed_nonmagnetic_state), the flat cluster in r²SCAN+rVV10 (unconfirmed_nonmagnetic_state), the heaped cluster in r²SCAN+rVV10 (unconfirmed_state), the clean slab in r²SCAN+rVV10 (unconfirmed_nonmagnetic_state) and the free atom in PBEsol (fractionally_occupied_shell)."]}, "run_times": ["search for a cluster's structures on the learned potential PET-MAD-S v1.6.0 (67 atoms): 627 s on 8 vCPUs (AMD EPYC).", "search for a cluster's structures on the learned potential PET-OMat-S v1.0.0 (67 atoms): 142 s on 8 vCPUs (Intel Xeon).", "r²SCAN+rVV10 points of a first look at a cluster (first steps chosen on PET-MAD-S v1.6.0, corrected to them), in the DFT code, 5 runs (67 atoms): 17 to 18 s each on one H100.", "r²SCAN+rVV10 points of a first look at a cluster (first steps chosen on PET-OMat-S v1.0.0, corrected to them), in the DFT code, 2 runs (67 atoms): 16 to 20 s each on one H100.", "r²SCAN+rVV10 points that relax a cluster (first steps chosen on PET-OMat-S v1.0.0, corrected to them), in the DFT code (67 atoms): 13 s on one H100.", "r²SCAN+rVV10 points that relax a cluster, with the search for lower states (first steps chosen on PET-MAD-S v1.6.0, corrected to them), in the DFT code, 2 runs (67 atoms): 83 to 157 s each on one H100.", "RPBE points that relax a cluster, with the search for lower states (first steps chosen on PET-MAD-S v1.6.0, corrected to them), in the DFT code, 2 runs (67 atoms): 26 to 30 s each on one H100.", "PBEsol points that relax a cluster, with the search for lower states (first steps chosen on PET-MAD-S v1.6.0, corrected to them), in the DFT code, 2 runs (67 atoms): 28 to 31 s each on one H100.", "r²SCAN+rVV10 single points of a cluster lifted off its slab, with the search for lower states, in the DFT code, 2 runs (3 atoms): 10 to 11 s each on one H100."]}